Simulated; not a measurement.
{"material": "P-4m2 Ga₂AsP(100) [zincblende (110)] on P-4m2 InGaP₂(100) [zincblende (110)]", "family": "junctions of semiconductors and insulators", "design": {"substrate": "InGaP2", "film": "Ga2AsP", "fit": 1}, "method": "One abrupt interface between two stoichiometric slabs in vacuum, at 0 K, with the film strained to the substrate. Indices are on the axes of each space group's standard setting. Each crystal was relaxed beforehand in r²SCAN+rVV10 in VASP. The learned potential PET-MAD ranked its faces and endings, and with D3 chose the arrangement, and but for magnetic metals and some other magnets set the film's thinning and inner displacements and each slab's far face, which DFT holds as they are. r²SCAN+rVV10 in our DFT code (PAW, 480 eV, dipole correction) relaxed up to 6 Å on each side of the interface, and the same atoms of each slab alone, for up to three pairs of endings. The values are those of the pair with the highest work of separation less the cost of its two cuts, which is the potential's less what the bare slabs gain in DFT. Band edges are those of the unstrained bulk crystals in HSE06, plus any spin–orbit shift from r²SCAN in VASP, lined up by the atoms' potentials in each slab's middle, and followed to the interface along any field there.", "check_against_measurements": {"summary": "The valence offsets were compared with published measurements on 103 pairs, whatever face was measured, and the conduction offsets on 40, many of them derived from measured gaps. They were 0.91 and 0.93 eV off (root mean square). Half of the valence offsets were within 0.38 eV, but 19 missed by over 1 eV, and the worst by 3.9 eV. Sorted afterwards, those with a face that is said to be made neutral by a partly filled plane, or with a warning of a field, did no better than predicting no change, and those with a gap of over 6 eV were about 1.2 eV off. The work and the dipole are unchecked. About a fifth of the library was added after this comparison: most of its magnets, ordered alloys and semimetals, every crystal of over 24 atoms, and those with Pr, Nd or a noble gas.", "properties": {"valence offset": {"bar": "missed, with a mean error in a change of 0.92 eV, against a bar of 0.35 and 1.76 for predicting no change", "least_change_taken_as_resolved": "0.95 eV"}, "conduction offset": {"bar": "missed, with a mean error in a change of 0.70 eV, against a bar of 0.35 and 1.42 for predicting no change", "least_change_taken_as_resolved": "0.95 eV"}}}, "warnings": ["Under this face, InGaP₂'s ordered cell has planes with unlike shares of In and Ga, where a random alloy's are alike. So its bare levels and the values belong to this ordering and ending, and needn't be the alloy's.", "Under this face, Ga₂AsP's ordered cell has planes with unlike shares of As and P, where a random alloy's are alike. So its bare levels and the values belong to this ordering and ending, and needn't be the alloy's.", "InGaP₂ is a small ordered cell, which stands for a crystal whose mixed atoms are usually disordered. Its gap and band edges may differ from a random one's by a few tenths of an eV.", "Ga₂AsP is a small ordered cell, which stands for a crystal whose mixed atoms are usually disordered. Its gap and band edges may differ from a random one's by a few tenths of an eV.", "Nothing tests how far the two crystals would react in time, or whether this interface could be grown. Other faces, endings or oxygen contents can give very different values."], "substrate": {"formula": "InGaP2", "space_group": "P-4m2", "lattice_lengths_A": [3.985, 3.985, 5.709], "face": "(100)", "cells_in_the_ending": 1, "outer_planes_before_relaxing": "GaP, InP at 2.0 Å", "on_the_relaxed_bare_face": "each element's outermost atom lies at a depth of 0.0 Å for P, 0.7 Å for Ga and 2.1 Å for In", "hse06_gap_eV": 1.78, "r2scan_rvv10_gap_without_spin_orbit_coupling_eV": 1.39, "spin_orbit_coupling_included": true, "bare_ionisation_energy_eV": 5.76, "bare_electron_affinity_eV": 3.98}, "film": {"formula": "Ga2AsP", "space_group": "P-4m2", "lattice_lengths_A": [3.912, 3.912, 5.561], "face": "(100)", "cells_in_the_ending": 1, "outer_planes_before_relaxing": "GaP, GaAs at 2.0 Å", "on_the_relaxed_bare_face": "each element's outermost atom lies at a depth of 0.0 Å for P, 0.5 Å for Ga and 2.0 Å for As", "note": "The lattice lengths are the unstrained crystal's, and the bare levels the strained film's.", "hse06_gap_eV": 1.76, "r2scan_rvv10_gap_without_spin_orbit_coupling_eV": 1.45, "spin_orbit_coupling_included": true, "bare_ionisation_energy_eV": 5.46, "bare_electron_affinity_eV": 3.7}, "fit": "1 cell of Ga₂AsP(100) on 1 of InGaP₂(100), with [010] along [010], in 22.7 Å² and 48 atoms; the film is strained by +2.7% and +1.8% in the plane and −1.1% along its normal", "values": {"valence_offset_eV": 0.19, "conduction_offset_eV": 0.17, "work_of_separation_J_per_m2": 1.94, "shortest_distance_across_A": 2.36, "interface_dipole_eV": -0.12, "alignment": "staggered (type II), with the lower conduction edge in InGaP₂ and the higher valence edge in Ga₂AsP"}, "standard_errors": {"work_of_separation_J_per_m2": 0.01, "interface_dipole_eV": 0.17}, "definitions": {"valence_offset_eV": "The film's valence edge less the substrate's.", "conduction_offset_eV": "The film's conduction edge less the substrate's.", "work_of_separation_J_per_m2": "The energy to part the interface into two relaxed slabs, with the film still strained.", "shortest_distance_across_A": "The shortest distance between an atom of the substrate and one of the film.", "interface_dipole_eV": "How far joining raises the film's levels against the substrate's, from where a common vacuum level puts them.", "standard_errors": "Rough allowances for tied endings, a field in a slab, charge in r²SCAN's bands or a semimetal's gap on the k-mesh. They aren't statistical, and leave out the method's own error."}, "search": ["the learned potential PET-MAD, with D3's dispersion, relaxed 64 placings of 4 pairs of endings, and has a work of separation of 1.90 J/m² for this one", "InGaP₂ ends, before relaxing and in one cell of its face, in GaP, InP at 2.0 Å", "Ga₂AsP ends, before relaxing and in one cell of its face, in GaP, GaAs at 2.0 Å", "InGaP₂'s indices are on its ordered cell's axes, and its (100) is the (110) face of its parent zincblende", "Ga₂AsP's indices are on its ordered cell's axes, and its (100) is the (110) face of its parent zincblende"], "other_endings": ["in the same DFT with InGaP₂ ending in InP, GaP at 2.0 Å, which ranks 0.02 J/m² behind: valence offset +0.19 eV, conduction offset +0.17 eV, dipole +0.23 eV and work of separation 1.92 J/m², with a bare ionisation energy of 5.42 eV for InGaP₂ and Ga–P nearest across (its joined cell's furthest atom, of P, moved 0.10 Å)", "in the same DFT with Ga₂AsP ending in GaAs, GaP at 2.0 Å, which ranks 0.12 J/m² behind: valence offset +0.18 eV, conduction offset +0.15 eV, dipole −0.15 eV and work of separation 1.82 J/m², with a bare ionisation energy of 5.44 eV for Ga₂AsP and Ga–P nearest across (its joined cell's furthest atom, of P, moved 0.06 Å)", "another pair of endings ties with the first, in this ranking or in the potential's alone, so its values could have come first"], "bonding": "shortest distance across 2.36 Å (Ga–P, the film's atom first); contacts within 1.17 times their covalent radii and 0.7 Å of both atoms' shortest: Ga–P 4.4 per nm² at 2.36 Å, P–Ga 4.4 per nm² at 2.39 Å", "structure": {"cell_A": [[3.985, 0.0, 0.0], [0.0, 5.709, 0.0], [0.0, 0.0, 60.48]], "symbols": "In P Ga P In P Ga P In P Ga P In P Ga P In P Ga P In P Ga P Ga As Ga P Ga As Ga P Ga As Ga P Ga As Ga P Ga As Ga P Ga As Ga P", "substrate_atoms": 24, "positions_from_the_learned_potential_A": [[3.98, 5.31, 8.08], [1.99, 3.95, 7.52], [1.99, 2.84, 9.63], [0.0, 1.53, 9.65], [0.0, 5.7, 11.69], [1.99, 4.13, 11.65], [1.99, 2.85, 13.66], [0.0, 1.55, 13.66], [0.0, 0.0, 15.65], [1.99, 4.16, 15.65], [1.99, 2.85, 17.64], [0.0, 1.55, 17.64], [0.0, 0.0, 19.63], [1.99, 4.16, 19.63], [1.99, 2.85, 21.62], [0.0, 1.55, 21.62], [0.0, 0.0, 23.62], [1.99, 4.16, 23.62], [1.99, 2.85, 25.6], [0.0, 1.55, 25.61], [0.0, 0.0, 27.61], [1.99, 4.15, 27.58], [1.99, 2.88, 29.59], [0.0, 1.54, 29.63], [1.99, 2.58, 52.25], [3.98, 1.39, 52.96], [0.0, 0.05, 50.89], [1.99, 4.4, 50.76], [2.0, 2.97, 48.83], [0.0, 1.5, 48.88], [0.0, 0.04, 46.92], [2.0, 4.39, 46.92], [1.99, 2.98, 44.98], [0.0, 1.53, 44.98], [0.0, 0.04, 43.05], [2.0, 4.39, 43.05], [1.99, 2.98, 41.11], [0.0, 1.53, 41.11], [0.0, 0.04, 39.18], [2.0, 4.39, 39.18], [1.99, 2.98, 37.24], [0.0, 1.53, 37.24], [0.0, 0.04, 35.31], [1.99, 4.39, 35.31], [1.99, 2.99, 33.38], [3.98, 1.53, 33.38], [0.0, 0.04, 31.45], [1.99, 4.38, 31.44]], "relaxed_positions_A": [[3.98, 5.31, 8.08], [1.99, 3.95, 7.52], [1.99, 2.84, 9.63], [0.0, 1.53, 9.65], [0.0, 5.7, 11.69], [1.99, 4.13, 11.65], [1.99, 2.85, 13.66], [0.0, 1.55, 13.66], [0.0, 0.0, 15.65], [1.99, 4.16, 15.65], [1.99, 2.85, 17.64], [0.0, 1.55, 17.64], [0.0, 0.0, 19.63], [1.99, 4.16, 19.63], [1.99, 2.85, 21.62], [0.0, 1.55, 21.62], [0.0, 0.0, 23.62], [1.99, 4.16, 23.62], [1.99, 2.85, 25.6], [0.0, 1.55, 25.61], [0.0, 0.0, 27.61], [1.99, 4.15, 27.58], [1.99, 2.88, 29.59], [0.0, 1.54, 29.63], [1.99, 2.58, 52.25], [3.98, 1.39, 52.96], [0.0, 0.05, 50.89], [1.99, 4.4, 50.76], [2.0, 2.97, 48.83], [0.0, 1.5, 48.88], [0.0, 0.04, 46.92], [2.0, 4.39, 46.92], [1.99, 2.98, 44.98], [0.0, 1.53, 44.98], [0.0, 0.04, 43.05], [2.0, 4.39, 43.05], [1.99, 2.98, 41.11], [0.0, 1.53, 41.11], [0.0, 0.04, 39.18], [2.0, 4.39, 39.18], [1.99, 2.98, 37.24], [0.0, 1.53, 37.24], [0.0, 0.04, 35.31], [1.99, 4.39, 35.31], [1.99, 2.99, 33.38], [3.98, 1.53, 33.38], [0.0, 0.04, 31.45], [1.99, 4.38, 31.44]], "largest_force_eV_per_A": 0.053}, "run_times": ["structure search with the learned potential PET-MAD and D3 (48 atoms): 128 s on 16 vCPUs (AMD EPYC).", "r²SCAN+rVV10 potentials and edges of a bulk crystal in our DFT code, 2 runs (4 atoms): 5 to 7 s each on 16 vCPUs (AMD EPYC, Intel Xeon).", "HSE06 band edges of a bulk crystal in our DFT code, 2 runs (4 atoms): 6 to 8 s each on 16 vCPUs (AMD EPYC).", "r²SCAN+rVV10 relaxation of a slab in our DFT code, 7 runs (24 to 48 atoms): 30 to 63 s each on 16 vCPUs (AMD EPYC, Intel Xeon).", "r²SCAN+rVV10 single point of a slab in our DFT code, 7 runs (24 to 48 atoms): 9 to 46 s each on 16 vCPUs (AMD EPYC, Intel Xeon)."]}